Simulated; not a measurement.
{"subject": "Diffusion of the Ru vacancy along the Σ5 (210)[001] symmetric tilt boundary of RuAl (CsCl type)", "series": ["Vacancies, alone or with a guest, diffusing along the Σ5 (210)[001] symmetric tilt boundary of RuAl (CsCl type), in which the moving element changes", "Diffusion of the Ru vacancy along grain boundaries of RuAl (CsCl type), in which the boundary changes"], "method": "Plane-wave PAW r²SCAN, at a cutoff of 450 eV, with no spin–orbit coupling, zero-point energy, tunnelling or entropy. The periodic cell has 204 sites and one defect, 8.9 Å from its images. Its size is fixed, as are the atoms at its second boundary, 11.6 Å away. The perfect crystal's cell has 128 sites, and meshes that are about as dense. A learned potential proposed the defect's forms and the hops between them, some of several atoms at once, within about 4.5 Å of the boundary. An optimiser of ours then relaxed on r²SCAN's forces the forms that might be lowest, and the forms and saddles of the lowest routes, aiming at 0.03 eV/Å, on 3 k-points and with a Gaussian smearing of 0.25 eV. Those runs had no spin. Each relaxed hop was traced from end to end, in steps that move no atom by more than about 1 Å, so a short one may have no points but its ends and its top. No frequencies were calculated. Each energy is a single point on 20 k-points, with a search for lower electronic states, extrapolated from a smearing of 0.15 eV. There the program solves a few k-points and interpolates to the rest, and the search's trials take a coarser mesh. The other methods are such single points on r²SCAN's deciding structures, on 20 k-points, scaled to their own volume of RuAl: PBEsol (360 eV, lengths × 0.9975) and RPBE (360 eV, lengths × 1.0131). Lengths, charges and moments are r²SCAN's. A route is a chain of hops that carries the defect on without end, at least partly along the named direction, and its migration barrier is its highest point over that defect's lowest form. Either element could hop into the vacancy, making antisites near it (up to three in the search's starts), so the defect is any such group that lacks one Ru atom, and it travels whole. Routes that need a second vacancy are left out. The clean boundary has the crystal's composition, and a strongly bound defect may mean that a real one doesn't. Each migration barrier counts from the lowest state in its own cell, so where the boundary binds the mover it can have a higher one than the crystal and still carry more.", "known_errors": "In random cases without a gap, a second search, twice as hard and on another potential, changed the easiest direction's value by 0.03 eV on average (2% of the mean value), and by over 0.1 eV in 4 of 32, and the other direction's by 0.02 eV on average (1% of the mean value), and by over 0.1 eV in 3 of 32. In tests, mostly of metals' grain boundaries, a new search in a cell of about twice the area changed the easiest direction's value by 0.15 eV on average (8% of the mean value), and by over 0.1 eV in 7 of 12, and the other direction's by 0.13 eV on average (6% of the mean value), and by over 0.1 eV in 3 of 11. One ordered boundary or interface at 0 K isn't a real one, which is more disordered and has many routes. ", "lab_check": "Too few measurements could be compared to pass or fail our migration barriers in conducting compounds. The mean error of r²SCAN was 1.56 eV for 3 loosely measured activation energies of guests in films of TiN (205% of their size, with all of ours too high). Such measurements disagree widely, and a film may have open gaps between its grains.", "clean_boundary": {"method": "r²SCAN", "crystal": "CsCl type", "sigma": 5, "disorientation_deg": 36.87, "energy_J_m2": 1.198, "excess_volume_A": 0.22, "work_of_separation_J_m2": 3.83, "roomiest_hole_radius_A": 2.08, "roomiest_hole_radius_in_the_bulk_A": 1.67, "repeat_in_coincidence_cells": 2, "found_by": "A search of 1,671 trials on interatomic potentials, ranked by the learned PET-MAD, varied the grains' slide, the boundary's number of atoms and its repeat, at the crystal's composition. r²SCAN relaxed the lowest candidates, and this is the lowest of those that ended soundly, or the simplest that ties with it."}, "in_the_perfect_crystal": [{"defect": "the Ru vacancy", "searched": {"PET-MAD": {"starts": 131, "forms": 74, "paths": 24}, "r²SCAN": {"forms": 8, "paths": 1}}, "forms": [{"form": "A", "emptiest_Ru_site_before_it_was_emptied": {"neighbours_A": {"Al": [2.58, 2.58, 2.58, 2.58, 2.58, 2.58, 2.58, 2.58], "Ru": [2.98, 2.98, 2.98, 2.98, 2.98, 2.98]}, "next_atom_beyond_those_A": 4.22, "Voronoi_volume_A3": 13.3}, "nearest_atom_to_that_site_now_A": 2.6, "over_the_lowest_form_eV": {"r²SCAN": 0.0}}, {"form": "B", "antisites": ["Al on Ru, 4.2 Å from the empty site", "Ru on Al, 2.6 Å from the empty site"], "element_of_the_empty_site": "Ru", "emptiest_Ru_site_before_it_was_emptied": {"neighbours_A": {"Al": [2.58, 2.58, 2.58, 2.58, 2.58, 2.58, 2.58, 2.58], "Ru": [2.98, 2.98, 2.98, 2.98, 2.98, 2.98]}, "next_atom_beyond_those_A": 4.22, "Voronoi_volume_A3": 13.3}, "nearest_atom_to_that_site_now_A": 2.35, "over_the_lowest_form_eV": {"r²SCAN": 1.75}}, {"form": "C", "antisites": ["Al on Ru, 3.0 Å from the empty site", "Ru on Al, 4.9 Å from the empty site"], "element_of_the_empty_site": "Ru", "emptiest_Ru_site_before_it_was_emptied": {"neighbours_A": {"Al": [2.58, 2.58, 2.58, 2.58, 2.58, 2.58, 2.58, 2.58], "Ru": [2.98, 2.98, 2.98, 2.98, 2.98, 2.98]}, "next_atom_beyond_those_A": 4.22, "Voronoi_volume_A3": 13.3}, "nearest_atom_to_that_site_now_A": 2.6, "over_the_lowest_form_eV": {"r²SCAN": 1.79}}, {"form": "D", "antisites": ["Al on Ru, 3.0 Å from the empty site", "Ru on Al, 2.6 Å from the empty site"], "element_of_the_empty_site": "Ru", "emptiest_Ru_site_before_it_was_emptied": {"neighbours_A": {"Al": [2.58, 2.58, 2.58, 2.58, 2.58, 2.58, 2.58, 2.58], "Ru": [2.98, 2.98, 2.98, 2.98, 2.98, 2.98]}, "next_atom_beyond_those_A": 4.22, "Voronoi_volume_A3": 13.3}, "nearest_atom_to_that_site_now_A": 2.43, "over_the_lowest_form_eV": {"r²SCAN": 1.82}}, {"form": "E", "antisites": ["Al on Ru, 3.0 Å from the empty site", "Ru on Al, 2.6 Å from the empty site"], "element_of_the_empty_site": "Ru", "emptiest_Ru_site_before_it_was_emptied": {"neighbours_A": {"Al": [2.58, 2.58, 2.58, 2.58, 2.58, 2.58, 2.58, 2.58], "Ru": [2.98, 2.98, 2.98, 2.98, 2.98, 2.98]}, "next_atom_beyond_those_A": 4.22, "Voronoi_volume_A3": 13.3}, "nearest_atom_to_that_site_now_A": 2.35, "over_the_lowest_form_eV": {"r²SCAN": 1.84}}, {"form": "F", "antisites": ["Al on Ru, 5.2 Å from the empty site", "Ru on Al, 4.9 Å from the empty site"], "element_of_the_empty_site": "Ru", "emptiest_Ru_site_before_it_was_emptied": {"neighbours_A": {"Al": [2.58, 2.58, 2.58, 2.58, 2.58, 2.58, 2.58, 2.58], "Ru": [2.98, 2.98, 2.98, 2.98, 2.98, 2.98]}, "next_atom_beyond_those_A": 4.22, "Voronoi_volume_A3": 13.3}, "nearest_atom_to_that_site_now_A": 2.41, "over_the_lowest_form_eV": {"r²SCAN": 1.91}}, {"form": "G", "antisites": ["Al on Ru, 5.2 Å from the empty site", "Ru on Al, 2.6 Å from the empty site"], "element_of_the_empty_site": "Ru", "emptiest_Ru_site_before_it_was_emptied": {"neighbours_A": {"Al": [2.58, 2.58, 2.58, 2.58, 2.58, 2.58, 2.58, 2.58], "Ru": [2.98, 2.98, 2.98, 2.98, 2.98, 2.98]}, "next_atom_beyond_those_A": 4.22, "Voronoi_volume_A3": 13.3}, "nearest_atom_to_that_site_now_A": 2.3, "over_the_lowest_form_eV": {"r²SCAN": 1.95}}, {"form": "H", "antisites": ["Al on Ru, 5.2 Å from the empty site", "Ru on Al, 2.6 Å from the empty site"], "element_of_the_empty_site": "Ru", "emptiest_Ru_site_before_it_was_emptied": {"neighbours_A": {"Al": [2.58, 2.58, 2.58, 2.58, 2.58, 2.58, 2.58, 2.58], "Ru": [2.98, 2.98, 2.98, 2.98, 2.98, 2.98]}, "next_atom_beyond_those_A": 4.22, "Voronoi_volume_A3": 13.3}, "nearest_atom_to_that_site_now_A": 2.32, "over_the_lowest_form_eV": {"r²SCAN": 2.03}}], "main_hops": [{"hop": 1, "between_forms": ["A", "A"], "atoms_that_move_A": [["Ru", 2.97]], "Ru_at_the_top": {"neighbours_A": {"Al": [2.38, 2.38, 2.38, 2.38]}, "next_atom_beyond_those_A": 3.29, "Voronoi_volume_A3": 17.7, "Bader_charge_e": -1.57}, "top_over_its_two_ends_eV": {"r²SCAN": [2.11, 2.11]}, "top_over_the_lowest_form_eV": {"r²SCAN": 2.11}}], "lowest_route_in_any_direction": {"hops_in_a_repeat": 1, "repeat_A": 2.98, "highest_hop": 1, "migration_barrier_eV": {"r²SCAN": 2.11, "PBEsol": 2.19, "RPBE": 1.96}}}], "at_the_boundary": [{"defect": "the Ru vacancy", "searched": {"PET-MAD": {"starts": 797, "forms": 265, "paths": 448}, "r²SCAN": {"forms": 12, "paths": 7}}, "forms": [{"form": "A", "emptiest_Ru_site_before_it_was_emptied": {"height_A": 1.51, "neighbours_A": {"Al": [2.42, 2.42, 2.58, 2.58, 2.59, 2.59, 2.63, 2.63], "Ru": [2.88, 2.98, 2.98, 2.98]}, "next_atom_beyond_those_A": 3.24, "Voronoi_volume_A3": 13.2}, "nearest_atom_to_that_site_now_A": 2.28, "over_the_lowest_form_eV": {"r²SCAN": 0.0}}, {"form": "B", "emptiest_Ru_site_before_it_was_emptied": {"height_A": 2.05, "neighbours_A": {"Al": [2.44, 2.44, 2.57, 2.57, 2.62, 2.62, 2.62, 2.62]}, "next_atom_beyond_those_A": 2.97, "Voronoi_volume_A3": 13.6}, "nearest_atom_to_that_site_now_A": 2.28, "over_the_lowest_form_eV": {"r²SCAN": 0.01}}, {"form": "C", "antisites": ["Al on Ru, 5.0 Å from the empty site", "Ru on Al, 4.8 Å from the empty site"], "element_of_the_empty_site": "Ru", "emptiest_Ru_site_before_it_was_emptied": {"height_A": 1.61, "neighbours_A": {"Al": [2.46, 2.46, 2.56, 2.56, 2.62, 2.62], "Ru": [2.61, 2.61, 2.85, 2.87, 2.98, 2.98]}, "next_atom_beyond_those_A": 3.25, "Voronoi_volume_A3": 13.2}, "nearest_atom_to_that_site_now_A": 2.31, "over_the_lowest_form_eV": {"r²SCAN": 0.05}}, {"form": "D", "emptiest_Ru_site_before_it_was_emptied": {"height_A": 1.98, "neighbours_A": {"Al": [2.47, 2.47, 2.58, 2.58, 2.59, 2.59, 2.64, 2.64]}, "next_atom_beyond_those_A": 2.98, "Voronoi_volume_A3": 13.8}, "nearest_atom_to_that_site_now_A": 2.34, "over_the_lowest_form_eV": {"r²SCAN": 0.12}}, {"form": "E", "emptiest_Ru_site_before_it_was_emptied": {"height_A": 1.61, "neighbours_A": {"Al": [2.46, 2.46, 2.56, 2.56, 2.62, 2.62], "Ru": [2.61, 2.61, 2.85, 2.87, 2.98, 2.98]}, "next_atom_beyond_those_A": 3.25, "Voronoi_volume_A3": 13.2}, "nearest_atom_to_that_site_now_A": 2.3, "over_the_lowest_form_eV": {"r²SCAN": 0.13}}, {"form": "F", "antisites": ["Al on Ru, 5.0 Å from the empty site", "Ru on Al, 2.6 Å from the empty site"], "element_of_the_empty_site": "Ru", "emptiest_Ru_site_before_it_was_emptied": {"height_A": 1.51, "neighbours_A": {"Al": [2.42, 2.42, 2.58, 2.58, 2.59, 2.59, 2.63, 2.63], "Ru": [2.88, 2.98, 2.98, 2.98]}, "next_atom_beyond_those_A": 3.24, "Voronoi_volume_A3": 13.2}, "nearest_atom_to_that_site_now_A": 2.24, "over_the_lowest_form_eV": {"r²SCAN": 0.15}}, {"form": "G", "emptiest_Ru_site_before_it_was_emptied": {"height_A": 0.77, "neighbours_A": {"Al": [2.43, 2.78, 2.79, 3.12], "Ru": [2.56, 2.56, 2.61, 2.61, 2.94, 2.94, 2.98, 2.98]}, "next_atom_beyond_those_A": 3.57, "Voronoi_volume_A3": 15.0}, "nearest_atom_to_that_site_now_A": 2.11, "over_the_lowest_form_eV": {"r²SCAN": 0.18}}, {"form": "H", "emptiest_Ru_site_before_it_was_emptied": {"height_A": 2.75, "neighbours_A": {"Ru": [2.56, 2.56, 2.85, 2.9, 2.98, 2.98, 3.04], "Al": [2.59, 2.59, 2.61, 2.61, 2.67, 2.67]}, "next_atom_beyond_those_A": 3.63, "Voronoi_volume_A3": 13.6}, "nearest_atom_to_that_site_now_A": 2.25, "over_the_lowest_form_eV": {"r²SCAN": 0.3}}, {"form": "I", "emptiest_Ru_site_before_it_was_emptied": {"height_A": 2.83, "neighbours_A": {"Al": [2.47, 2.47, 2.54, 2.54, 2.6, 2.6, 2.61, 2.61]}, "next_atom_beyond_those_A": 2.93, "Voronoi_volume_A3": 13.0}, "nearest_atom_to_that_site_now_A": 2.33, "over_the_lowest_form_eV": {"r²SCAN": 0.38}}, {"form": "J", "emptiest_Ru_site_before_it_was_emptied": {"height_A": 4.01, "neighbours_A": {"Al": [2.56, 2.56, 2.61, 2.61, 2.62, 2.62, 2.69, 2.69], "Ru": [2.88, 2.9, 2.98, 2.98, 3.08, 3.11]}, "next_atom_beyond_those_A": 4.15, "Voronoi_volume_A3": 13.7}, "nearest_atom_to_that_site_now_A": 2.55, "over_the_lowest_form_eV": {"r²SCAN": 0.46}}, {"form": "K", "emptiest_Ru_site_before_it_was_emptied": {"height_A": 4.12, "neighbours_A": {"Al": [2.57, 2.57, 2.57, 2.57, 2.59, 2.59, 2.61, 2.61], "Ru": [2.87, 2.93, 2.98, 2.98, 3.03, 3.04]}, "next_atom_beyond_those_A": 4.14, "Voronoi_volume_A3": 13.2}, "nearest_atom_to_that_site_now_A": 2.58, "over_the_lowest_form_eV": {"r²SCAN": 0.52}}], "main_hops": [{"hop": 1, "between_forms": ["G", "H"], "atoms_that_move_A": [["Ru", 2.14]], "Ru_at_the_top": {"height_A": 1.83, "neighbours_A": {"Ru": [2.45, 2.52, 2.53, 2.89], "Al": [2.5, 2.67, 2.9]}, "next_atom_beyond_those_A": 3.21, "Voronoi_volume_A3": 16.8, "moment_muB": 0.77}, "top_over_its_two_ends_eV": {"r²SCAN": [1.25, 1.13]}, "top_over_the_lowest_form_eV": {"r²SCAN": 1.43}}, {"hop": 2, "between_forms": ["E", "K"], "atoms_that_move_A": [["Ru", 2.71]], "Ru_at_the_top": {"height_A": 2.97, "neighbours_A": {"Al": [2.39, 2.41, 2.42, 2.43]}, "next_atom_beyond_those_A": 3.15, "Voronoi_volume_A3": 17.1}, "top_over_its_two_ends_eV": {"r²SCAN": [1.81, 1.42]}, "top_over_the_lowest_form_eV": {"r²SCAN": 1.94}}, {"hop": 3, "between_forms": ["H", "J"], "atoms_that_move_A": [["Ru", 3.0]], "Ru_at_the_top": {"height_A": 3.47, "neighbours_A": {"Al": [2.4, 2.4, 2.46, 2.46]}, "next_atom_beyond_those_A": 3.13, "Voronoi_volume_A3": 17.7, "moment_muB": -0.08}, "top_over_its_two_ends_eV": {"r²SCAN": [1.77, 1.61]}, "top_over_the_lowest_form_eV": {"r²SCAN": 2.07}}, {"hop": 4, "between_forms": ["I", "K"], "atoms_that_move_A": [["Ru", 2.85]], "Ru_at_the_top": {"height_A": 3.49, "neighbours_A": {"Al": [2.39, 2.39, 2.4, 2.41]}, "next_atom_beyond_those_A": 3.16, "Voronoi_volume_A3": 17.4}, "top_over_its_two_ends_eV": {"r²SCAN": [1.89, 1.75]}, "top_over_the_lowest_form_eV": {"r²SCAN": 2.27}}, {"hop": 5, "between_forms": ["A", "I"], "atoms_that_move_A": [["Ru", 2.93]], "Ru_at_the_top": {"height_A": 2.1, "neighbours_A": {"Al": [2.38, 2.38, 2.41, 2.41]}, "next_atom_beyond_those_A": 3.18, "Voronoi_volume_A3": 17.4}, "top_over_its_two_ends_eV": {"r²SCAN": [2.3, 1.92]}, "top_over_the_lowest_form_eV": {"r²SCAN": 2.3}}], "lowest_route_along_[001]": {"hops_in_a_repeat": 2, "repeat_A": {"[001]": 2.98, "[1-20]": 0.0}, "highest_hop": 1, "migration_barrier_eV": {"r²SCAN": 1.43, "PBEsol": 1.49, "RPBE": 1.31}}, "lowest_route_along_[1-20]": {"hops_in_a_repeat": 7, "repeat_A": {"[001]": 2.98, "[1-20]": 13.34}, "highest_hop": 5, "migration_barrier_eV": {"r²SCAN": 2.3, "PBEsol": 2.39, "RPBE": 2.16}}}], "result": {"in the perfect crystal": {"migration_barrier_eV": {"r²SCAN": 2.11, "PBEsol": 2.19, "RPBE": 1.96}}, "along [001]": {"migration_barrier_eV": {"r²SCAN": 1.43, "PBEsol": 1.49, "RPBE": 1.31}}, "along [1-20]": {"migration_barrier_eV": {"r²SCAN": 2.3, "PBEsol": 2.39, "RPBE": 2.16}}, "segregation_energy_eV_negative_if_bound": {"r²SCAN": -0.48, "PBEsol": -0.56, "RPBE": -0.46}, "easiest_top_over_the_lowest_state_in_the_perfect_crystal_eV": {"r²SCAN": 0.96, "PBEsol": 0.92, "RPBE": 0.85}, "easiest_direction_less_the_perfect_crystal_eV": {"r²SCAN": -0.67, "PBEsol": -0.7, "RPBE": -0.65}, "agreement": "The methods agree on the sign. In r²SCAN, PBEsol and RPBE the migration barrier is lower along the boundary. They span 0.05 eV, or 7% of the largest.", "with_the_segregation_energy_counted": {"about": "That difference plus the segregation energy is the change in the activation energy of the flux that this defect carries, while it's dilute and in equilibrium with the perfect crystal. A strongly bound one soon fills its sites, and then gains less. Another defect may carry more.", "easiest_direction_less_the_perfect_crystal_eV": {"r²SCAN": -1.15, "PBEsol": -1.27, "RPBE": -1.11}, "agreement": "The methods agree on the sign. In r²SCAN, PBEsol and RPBE that flux has a lower activation energy along the boundary. They span 0.16 eV, or 13% of the largest."}, "log10_rates": {"about": "The common logarithm of (kT/h) exp(−E/kT), per second, with that migration barrier as E. The prefactor is assumed, and entropies and correlation are left out, so it may be off by a few powers of ten. It's for a defect that is already there.", "at_100_C": {"easiest direction": {"r²SCAN": -6.4, "PBEsol": -7.2, "RPBE": -4.8, "spread": 2.4}, "perfect crystal": {"r²SCAN": -15.6, "PBEsol": -16.7, "RPBE": -13.6, "spread": 3.1}}, "at_400_C": {"easiest direction": {"r²SCAN": 2.4, "PBEsol": 2.0, "RPBE": 3.3, "spread": 1.3}, "perfect crystal": {"r²SCAN": -2.7, "PBEsol": -3.2, "RPBE": -1.5, "spread": 1.7}}}}, "structures": {"of": "the Ru vacancy, at the boundary, relaxed in r²SCAN", "cell_A": [[8.9491, 0.0, 0.0], [0.0, 13.3405, 0.0], [0.0, 0.0, 23.1187]], "boundary_at_z_A": 11.56, "symbols": "Al Al Al Al Al Al Al Al Al Al Al Al Al Al Al Al Al Al Ru Ru Ru Ru Ru Ru Ru Ru Ru Ru Ru Ru Ru Ru Ru Ru Ru Ru Al Al Al Al Al Al Al Al Al Al Al Al Al Al Al Al Al Al Al Al Al Al Al Al Al Al Al Al Al Al Al Al Al Al Al Al Al Al Al Al Al Al Al Al Al Al Al Al Al Al Al Al Al Al Al Al Al Al Al Al Al Al Al Al Al Al Al Al Al Al Al Al Al Al Al Al Al Al Al Al Al Al Al Al Ru Ru Ru Ru Ru Ru Ru Ru Ru Ru Ru Ru Ru Ru Ru Ru Ru Ru Ru Ru Ru Ru Ru Ru Ru Ru Ru Ru Ru Ru Ru Ru Ru Ru Ru Ru Ru Ru Ru Ru Ru Ru Ru Ru Ru Ru Ru Ru Ru Ru Ru Ru Ru Ru Ru Ru Ru Ru Ru Ru Ru Ru Ru Ru Ru Ru Ru Ru Ru Ru Ru Ru Ru Ru Ru Ru Ru Ru Ru Ru Ru Ru Ru", "lowest_form_A": [[1.49, 8.79, 0.24], [1.49, 2.02, 0.32], [1.49, 5.8, 1.63], [1.49, 12.46, 1.63], [1.49, 3.63, 21.25], [1.49, 12.79, 22.15], [4.47, 8.79, 0.24], [4.47, 2.02, 0.32], [4.47, 5.8, 1.63], [4.47, 12.46, 1.63], [4.47, 3.63, 21.25], [4.47, 12.79, 22.15], [7.46, 8.79, 0.24], [7.46, 2.02, 0.32], [7.46, 5.8, 1.63], [7.46, 12.46, 1.63], [7.46, 3.63, 21.25], [7.46, 12.79, 22.15], [0.0, 10.87, 0.19], [0.0, 4.01, 0.53], [0.0, 7.88, 1.98], [0.0, 8.16, 21.51], [0.0, 1.5, 21.61], [1.49, 6.19, 22.34], [2.98, 10.87, 0.19], [2.98, 4.01, 0.53], [2.98, 7.88, 1.98], [2.98, 8.16, 21.51], [2.98, 1.5, 21.61], [4.47, 6.19, 22.34], [5.97, 10.87, 0.19], [5.97, 4.01, 0.53], [5.97, 7.88, 1.98], [5.97, 8.16, 21.51], [5.97, 1.5, 21.61], [7.46, 6.19, 22.34], [1.49, 3.22, 2.72], [1.49, 9.86, 2.75], [1.49, 7.2, 4.07], [1.49, 0.49, 4.1], [1.49, 4.46, 5.45], [1.5, 11.12, 5.52], [1.5, 1.82, 6.7], [1.5, 8.49, 6.72], [1.49, 5.82, 7.97], [1.48, 12.47, 8.06], [1.5, 3.08, 9.46], [1.53, 9.7, 9.66], [1.51, 0.56, 10.6], [1.48, 4.53, 11.8], [1.37, 11.35, 11.8], [1.51, 7.54, 13.19], [1.48, 0.88, 13.18], [1.51, 10.13, 14.24], [1.5, 3.48, 14.29], [1.49, 6.14, 15.61], [1.51, 12.84, 15.65], [1.5, 8.88, 17.01], [1.49, 2.23, 17.08], [1.49, 11.52, 18.25], [1.49, 4.84, 18.26], [1.49, 7.52, 19.52], [1.49, 0.86, 19.59], [1.49, 10.26, 21.02], [4.47, 3.22, 2.71], [4.47, 9.86, 2.75], [4.47, 7.2, 4.06], [4.47, 0.49, 4.1], [4.47, 4.46, 5.45], [4.47, 11.1, 5.53], [4.47, 1.82, 6.7], [4.47, 8.5, 6.72], [4.47, 5.81, 7.97], [4.47, 12.48, 8.04], [4.47, 3.07, 9.45], [4.47, 9.7, 9.7], [4.47, 0.55, 10.6], [4.47, 4.54, 11.8], [4.47, 11.33, 11.87], [4.47, 7.57, 13.17], [4.47, 0.87, 13.18], [4.47, 10.14, 14.26], [4.47, 3.48, 14.28], [4.47, 6.14, 15.61], [4.47, 12.83, 15.62], [4.47, 8.88, 17.01], [4.47, 2.23, 17.07], [4.47, 11.52, 18.25], [4.47, 4.84, 18.26], [4.47, 7.52, 19.52], [4.47, 0.86, 19.6], [4.47, 10.26, 21.02], [7.46, 3.22, 2.72], [7.46, 9.86, 2.75], [7.46, 7.2, 4.07], [7.46, 0.49, 4.1], [7.46, 4.46, 5.45], [7.45, 11.12, 5.52], [7.45, 1.81, 6.7], [7.45, 8.49, 6.72], [7.46, 5.82, 7.97], [7.46, 12.47, 8.06], [7.45, 3.07, 9.46], [7.42, 9.7, 9.66], [7.44, 0.56, 10.6], [7.46, 4.53, 11.8], [7.58, 11.35, 11.8], [7.44, 7.54, 13.19], [7.46, 0.88, 13.18], [7.44, 10.13, 14.24], [7.45, 3.48, 14.29], [7.46, 6.14, 15.61], [7.44, 12.84, 15.65], [7.45, 8.88, 17.01], [7.46, 2.23, 17.08], [7.46, 11.52, 18.25], [7.46, 4.84, 18.26], [7.46, 7.52, 19.52], [7.46, 0.86, 19.59], [7.46, 10.26, 21.02], [0.0, 1.17, 2.05], [0.0, 11.8, 3.46], [0.0, 5.17, 3.47], [0.0, 2.49, 4.71], [0.0, 9.16, 4.74], [0.0, 6.51, 6.07], [0.0, 13.13, 6.11], [0.0, 3.79, 7.44], [0.0, 10.4, 7.56], [0.0, 1.15, 8.74], [-0.0, 7.81, 8.86], [0.0, 5.17, 9.94], [1.51, 7.12, 10.81], [0.0, 2.43, 11.72], [0.0, 9.26, 11.99], [0.0, 5.46, 13.54], [0.0, 12.17, 13.64], [-0.0, 1.54, 15.02], [0.0, 8.19, 15.02], [0.0, 10.84, 16.25], [0.0, 4.17, 16.27], [0.0, 6.84, 17.6], [0.0, 0.2, 17.63], [0.0, 9.54, 19.0], [0.0, 2.94, 19.11], [0.0, 12.17, 20.28], [0.0, 5.55, 20.36], [2.98, 1.17, 2.05], [2.98, 11.8, 3.47], [2.98, 5.17, 3.47], [2.98, 2.49, 4.71], [2.98, 9.17, 4.73], [2.99, 6.51, 6.06], [2.98, 13.13, 6.08], [2.98, 3.79, 7.43], [2.97, 10.41, 7.57], [2.98, 1.15, 8.72], [2.99, 7.77, 8.82], [2.98, 5.16, 9.94], [2.94, 11.84, 10.07], [4.47, 7.11, 10.8], [2.99, 2.48, 11.76], [2.96, 9.37, 12.06], [2.98, 5.46, 13.53], [2.96, 12.17, 13.56], [2.98, 1.54, 15.01], [2.99, 8.18, 15.02], [2.98, 10.85, 16.26], [2.98, 4.17, 16.27], [2.98, 6.83, 17.61], [2.99, 0.2, 17.63], [2.98, 9.54, 19.0], [2.98, 2.94, 19.11], [2.98, 12.17, 20.28], [2.98, 5.55, 20.36], [5.97, 1.17, 2.05], [5.97, 11.8, 3.47], [5.97, 5.17, 3.47], [5.97, 2.49, 4.71], [5.97, 9.17, 4.73], [5.96, 6.51, 6.06], [5.96, 13.13, 6.08], [5.97, 3.79, 7.43], [5.98, 10.41, 7.57], [5.97, 1.15, 8.72], [5.96, 7.77, 8.82], [5.97, 5.16, 9.94], [6.0, 11.84, 10.07], [7.44, 7.12, 10.81], [5.96, 2.48, 11.76], [5.99, 9.37, 12.06], [5.96, 5.46, 13.53], [5.99, 12.17, 13.56], [5.97, 1.54, 15.01], [5.96, 8.18, 15.02], [5.96, 10.85, 16.26], [5.96, 4.17, 16.27], [5.97, 6.83, 17.61], [5.96, 0.2, 17.63], [5.97, 9.55, 19.0], [5.97, 2.94, 19.11], [5.97, 12.17, 20.28], [5.97, 5.55, 20.36]], "top_of_the_easiest_route_A": [[1.49, 8.79, 0.24], [1.49, 2.02, 0.32], [1.49, 5.8, 1.63], [1.49, 12.46, 1.63], [1.49, 3.63, 21.25], [1.49, 12.79, 22.15], [4.47, 8.79, 0.24], [4.47, 2.02, 0.32], [4.47, 5.8, 1.63], [4.47, 12.46, 1.63], [4.47, 3.63, 21.25], [4.47, 12.79, 22.15], [7.46, 8.79, 0.24], [7.46, 2.02, 0.32], [7.46, 5.8, 1.63], [7.46, 12.46, 1.63], [7.46, 3.63, 21.25], [7.46, 12.79, 22.15], [0.0, 10.87, 0.19], [0.0, 4.01, 0.53], [0.0, 7.88, 1.98], [0.0, 8.16, 21.51], [0.0, 1.5, 21.61], [1.49, 6.19, 22.34], [2.98, 10.87, 0.19], [2.98, 4.01, 0.53], [2.98, 7.88, 1.98], [2.98, 8.16, 21.51], [2.98, 1.5, 21.61], [4.47, 6.19, 22.34], [5.97, 10.87, 0.19], [5.97, 4.01, 0.53], [5.97, 7.88, 1.98], [5.97, 8.16, 21.51], [5.97, 1.5, 21.61], [7.46, 6.19, 22.34], [1.49, 3.23, 2.72], [1.49, 9.86, 2.74], [1.5, 7.22, 4.06], [1.49, 0.5, 4.11], [1.5, 4.46, 5.46], [1.5, 11.13, 5.51], [1.49, 1.84, 6.71], [1.5, 8.53, 6.74], [1.52, 5.79, 7.98], [1.51, 12.51, 8.06], [1.5, 3.12, 9.47], [1.57, 9.96, 9.58], [1.49, 0.59, 10.6], [1.48, 4.51, 11.83], [1.48, 11.33, 11.88], [1.49, 7.4, 12.82], [1.48, 0.85, 13.2], [1.48, 10.07, 14.22], [1.49, 3.44, 14.3], [1.48, 6.12, 15.59], [1.49, 12.82, 15.66], [1.48, 8.85, 16.96], [1.49, 2.21, 17.08], [1.49, 11.5, 18.25], [1.49, 4.83, 18.25], [1.49, 7.51, 19.52], [1.49, 0.85, 19.6], [1.49, 10.25, 21.01], [4.48, 3.23, 2.72], [4.48, 9.86, 2.74], [4.48, 7.21, 4.08], [4.48, 0.5, 4.1], [4.48, 4.49, 5.46], [4.49, 11.13, 5.51], [4.48, 1.83, 6.7], [4.43, 8.52, 6.69], [4.43, 5.82, 8.0], [4.49, 12.51, 8.05], [4.42, 3.14, 9.48], [4.47, 9.79, 9.68], [4.51, 0.59, 10.6], [4.46, 4.56, 11.8], [4.49, 11.32, 11.89], [4.45, 7.5, 13.15], [4.47, 0.84, 13.2], [4.46, 10.07, 14.25], [4.47, 3.44, 14.28], [4.46, 6.13, 15.61], [4.47, 12.82, 15.66], [4.45, 8.84, 16.96], [4.47, 2.21, 17.08], [4.47, 11.5, 18.25], [4.47, 4.83, 18.25], [4.47, 7.51, 19.52], [4.47, 0.85, 19.6], [4.47, 10.25, 21.0], [7.46, 3.23, 2.72], [7.46, 9.86, 2.75], [7.45, 7.22, 4.08], [7.47, 0.5, 4.11], [7.45, 4.48, 5.46], [7.46, 11.12, 5.52], [7.46, 1.84, 6.71], [7.49, 8.52, 6.69], [7.5, 5.87, 8.02], [7.46, 12.5, 8.05], [7.48, 3.11, 9.48], [7.56, 9.67, 9.66], [7.45, 0.58, 10.6], [7.44, 4.54, 11.82], [7.45, 11.3, 11.88], [7.44, 7.49, 13.13], [7.45, 0.85, 13.19], [7.46, 10.07, 14.26], [7.44, 3.44, 14.29], [7.46, 6.13, 15.61], [7.45, 12.82, 15.66], [7.48, 8.84, 16.95], [7.45, 2.21, 17.08], [7.46, 11.5, 18.25], [7.45, 4.83, 18.25], [7.46, 7.51, 19.52], [7.46, 0.85, 19.6], [7.46, 10.25, 21.0], [0.0, 1.18, 2.06], [0.0, 11.8, 3.46], [0.0, 5.19, 3.48], [0.0, 2.5, 4.72], [0.01, 9.17, 4.74], [0.02, 6.51, 6.08], [0.01, 13.14, 6.1], [-0.02, 3.83, 7.46], [0.02, 10.43, 7.55], [0.0, 1.2, 8.73], [0.68, 7.63, 9.72], [0.0, 5.21, 10.02], [-0.01, 11.89, 10.07], [-0.01, 2.45, 11.78], [-0.01, 9.3, 11.98], [-0.02, 5.41, 13.55], [-0.01, 12.14, 13.62], [-0.01, 1.51, 15.03], [0.03, 8.12, 14.91], [-0.0, 10.82, 16.24], [-0.01, 4.15, 16.28], [-0.0, 6.82, 17.6], [-0.0, 0.18, 17.64], [-0.0, 9.53, 18.97], [-0.0, 2.93, 19.11], [-0.0, 12.16, 20.28], [-0.0, 5.55, 20.36], [2.98, 1.18, 2.06], [2.99, 11.8, 3.46], [2.98, 5.18, 3.48], [2.99, 2.5, 4.72], [2.98, 9.19, 4.72], [2.97, 6.53, 6.09], [2.99, 13.15, 6.09], [2.99, 3.81, 7.45], [3.01, 10.45, 7.52], [2.99, 1.2, 8.74], [2.97, 7.86, 8.9], [2.94, 5.27, 10.02], [3.01, 11.93, 10.1], [4.58, 7.18, 10.76], [2.98, 2.46, 11.78], [2.98, 9.31, 11.94], [2.98, 5.42, 13.55], [2.98, 12.14, 13.61], [2.98, 1.51, 15.03], [2.93, 8.13, 14.93], [2.97, 10.82, 16.24], [2.98, 4.15, 16.28], [2.98, 6.82, 17.6], [2.98, 0.18, 17.64], [2.98, 9.53, 18.97], [2.98, 2.93, 19.11], [2.98, 12.16, 20.28], [2.98, 5.55, 20.36], [5.97, 1.18, 2.06], [5.97, 11.8, 3.46], [5.97, 5.18, 3.48], [5.97, 2.5, 4.72], [5.97, 9.18, 4.73], [5.98, 6.53, 6.11], [5.97, 13.15, 6.09], [5.97, 3.83, 7.46], [5.99, 10.36, 7.58], [5.97, 1.21, 8.73], [5.92, 7.83, 8.74], [5.96, 5.17, 9.95], [5.99, 11.86, 10.05], [7.35, 7.21, 10.71], [5.96, 2.49, 11.78], [5.96, 9.31, 12.07], [5.95, 5.43, 13.56], [5.97, 12.14, 13.63], [5.96, 1.51, 15.03], [5.96, 8.14, 14.99], [5.96, 10.81, 16.26], [5.96, 4.15, 16.27], [5.96, 6.82, 17.6], [5.96, 0.18, 17.64], [5.96, 9.52, 18.97], [5.96, 2.93, 19.11], [5.96, 12.16, 20.28], [5.96, 5.55, 20.36]]}, "run_times": ["search for forms and paths on the learned potential PET-MAD (203 atoms): 6,674 s on 16 vCPUs (AMD EPYC).", "r²SCAN relaxations of forms, paths and saddles in the DFT code, 23 runs (127 to 203 atoms): 159 to 1,824 s each on 8 vCPUs (AMD EPYC, Intel Xeon).", "search for forms and paths on the learned potential PET-MAD, 7 runs (127 to 203 atoms): 3 to 650 s each on 8 vCPUs (AMD EPYC, Intel Xeon).", "r²SCAN single point, with a search for lower electronic states, in the DFT code, 12 runs (203 atoms): 547 to 1,024 s each on 16 vCPUs (AMD EPYC, Intel Xeon).", "r²SCAN single point, with a search for lower electronic states, in the DFT code, in which at least one calculation stopped for want of memory, 4 runs (203 atoms): 643 to 4,170 s each on 16 vCPUs (AMD EPYC, Intel Xeon).", "r²SCAN single point, with a search for lower electronic states, in the DFT code, 4 runs (203 atoms): 58 to 137 s each on one H100.", "PBEsol stresses of the perfect crystal, for its lattice, in the DFT code (2 atoms): 5 s on 16 vCPUs (AMD EPYC).", "PBEsol single point, with a search for lower electronic states, in the DFT code, 5 runs (203 atoms): 400 to 2,173 s each on 16 vCPUs (Intel Xeon, Intel Xeon 6975P-C).", "RPBE stresses of the perfect crystal, for its lattice, in the DFT code (2 atoms): 5 s on 16 vCPUs (AMD EPYC).", "RPBE single point, with a search for lower electronic states, in the DFT code, 5 runs (203 atoms): 421 to 1,009 s each on 16 vCPUs (AMD EPYC, Intel Xeon, Intel Xeon 6975P-C).", "r²SCAN single point, with a search for lower electronic states, in the DFT code, 11 runs (127 to 204 atoms): 28 to 44 s each on one H200.", "PBEsol single point, with a search for lower electronic states, in the DFT code, 4 runs (127 to 204 atoms): 17 to 28 s each on one H200.", "RPBE single point, with a search for lower electronic states, in the DFT code, 4 runs (127 to 204 atoms): 17 to 23 s each on one H200."]}